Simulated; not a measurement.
{"formula": "Y6CuBr10", "space_group": "P-1", "property": "orbital make-up of the electronic states", "method": {"name": "r²SCAN+rVV10, with Löwdin's projections of the states", "program": "our DFT code", "known_error": "In our tests on 61 crystals, our DFT code and VASP agreed within 0.05 eV on a centre and 1 point on a share nine times in ten, but another choice of orbitals often changes a share by 10 to 60% of itself, and typically moves a centre by 0.1 eV, or by 0.3 for an early metal's d and 0.7 for a metal's p."}, "notes": ["Our DFT code projects the states on free atoms' orbitals, made orthogonal by Löwdin's method, and our own script averages over energy, so counts and shares are approximate.", "A shell's centre is the mean energy of the middle 80% of its filled states, over all its element's atoms, and its marks are the means around their 10% and 90% points. Its count includes its share of the bonds, so a formally empty shell has one too.", "Energies are from the Fermi level, and states are counted down to −12 eV, or −17 for Y 4d and Br 4p. A shell may have gaps between its marks, so its centre is a mean and needn't be a level. Weight in a distant band can pull a mark far out, and the centre too.", "Densities of states are of both spins, and are converged to about 5%, except beside narrow peaks and in dips. Those at the Fermi level are averaged over about 0.1 eV, so beside a steep edge they take in its tail.", "The rest of the states lies in shells that aren't named, such as most elements' outer s, or in no orbital, as between the atoms. Most metals' empty p shells aren't projected on, so their neighbours' counts and shares take in part of that weight.", "The d shell of Y is wide enough to take in part of the neighbours' states, so its weight in the filled states and at the Fermi level can be too high.", "These states are calculated without spin–orbit coupling, which would split Br 4p."], "structure": {"cell": {"a": 7.089, "b": 8.965, "c": 8.985, "alpha": 108.26, "beta": 97.15, "gamma": 105.64}, "sites": [["Y", "2i", 0.027, 0.6944, 0.9039], ["Y", "2i", 0.123, 0.0404, 0.7438], ["Y", "2i", 0.3761, 0.1399, 0.1802], ["Cu", "1a", 0, 0, 0], ["Br", "2i", 0.0897, 0.3694, 0.8175], ["Br", "2i", 0.1976, 0.7265, 0.6335], ["Br", "2i", 0.2723, 0.0874, 0.4641], ["Br", "2i", 0.3714, 0.4669, 0.2757], ["Br", "2i", 0.449, 0.8141, 0.0918]], "relaxed_in": "r²SCAN+rVV10", "starting_structure": "a guess, made by putting other elements into another crystal's structure, and relaxing or resizing it with learned potentials"}, "values": {"filled_shells": {"Y 4d": {"electrons_per_atom": 1.9, "centre_eV": -3.28, "lower_mark_eV": -6.5, "upper_mark_eV": -0.6}, "Cu 3d": {"electrons_per_atom": 9.5, "centre_eV": -4.02, "lower_mark_eV": -4.1, "upper_mark_eV": -4.0}, "Br 4p": {"electrons_per_atom": 5.4, "centre_eV": -5.58, "lower_mark_eV": -6.8, "upper_mark_eV": -4.5}}, "states_at_the_fermi_level_per_eV_per_atom": 0.34, "mean_states_per_eV_per_atom_in_ranges_from_the_fermi_level": {"−1.5 to 0 eV": 0.27, "−0.3 to 0 eV": 0.19, "0 to 0.3 eV": 0.46, "0 to 1.5 eV": 0.46}, "shares_at_the_fermi_level_percent": {"Y 4d": 84, "Cu 3d": 6, "Br 4p": 5, "the rest": 5}, "states_at_the_fermi_level_per_eV_per_atom_of_its_element": {"Y 4d": 0.8, "Cu 3d": 0.34, "Br 4p": 0.029}}, "ground_state": {"method": "r²SCAN+rVV10", "program": "our DFT code", "energy_above_hull_meV_per_atom": 4, "magnetic_order": "none"}, "notes_on_the_results": {"notes": ["Within 1.5 eV of the Fermi level the density of states, per eV and atom and averaged over about 0.1 eV, is highest (1.14) at −0.90 eV. It stays above half of that from −1.08 to −0.78 eV. Unaveraged, it is under 0.002, as in a gap or a very light band, from about −3.68 to −1.18 eV."]}, "run_times": {"this_property": ["Our DFT code, r²SCAN+rVV10 single point with density of states (17 atoms, 150 k-points, 640-point k-mesh for the density of states): 3.1 min on 16 vCPUs (Intel Xeon)."]}}